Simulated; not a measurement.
{"material": "F-43m TaRuSb(110) on Pnnm PtO₂(010)", "family": "junctions of semiconductors and insulators", "design": {"substrate": "PtO2", "film": "TaRuSb", "fit": 1}, "method": "One abrupt interface between two stoichiometric slabs in vacuum, at 0 K, with the film strained to the substrate. Indices are on the axes of each space group's standard setting. Each crystal was relaxed beforehand in r²SCAN+rVV10 in VASP. The learned potential PET-MAD ranked its faces and endings, and with D3 chose the arrangement, and but for magnetic metals and some other magnets set the film's thinning and inner displacements and each slab's far face, which DFT holds as they are. r²SCAN+rVV10 in our DFT code (PAW, 480 eV, dipole correction) relaxed up to 6 Å on each side of the interface, and the same atoms of each slab alone, for up to three pairs of endings. The values are those of the pair with the highest work of separation less the cost of its two cuts, which is the potential's less what the bare slabs gain in DFT. Band edges are those of the unstrained bulk crystals in HSE06, plus any spin–orbit shift from r²SCAN in VASP, lined up by the atoms' potentials in each slab's middle, and followed to the interface along any field there.", "check_against_measurements": {"summary": "The valence offsets were compared with published measurements on 103 pairs, whatever face was measured, and the conduction offsets on 40, many of them derived from measured gaps. They were 0.91 and 0.93 eV off (root mean square). Half of the valence offsets were within 0.38 eV, but 19 missed by over 1 eV, and the worst by 3.9 eV. Sorted afterwards, those with a face that is said to be made neutral by a partly filled plane, or with a warning of a field, did no better than predicting no change, and those with a gap of over 6 eV were about 1.2 eV off. The work and the dipole are unchecked. About a fifth of the library was added after this comparison: most of its magnets, ordered alloys and semimetals, every crystal of over 24 atoms, and those with Pr, Nd or a noble gas.", "properties": {"valence offset": {"bar": "missed, with a mean error in a change of 0.92 eV, against a bar of 0.35 and 1.76 for predicting no change", "least_change_taken_as_resolved": "0.95 eV"}, "conduction offset": {"bar": "missed, with a mean error in a change of 0.70 eV, against a bar of 0.35 and 1.42 for predicting no change", "least_change_taken_as_resolved": "0.95 eV"}}}, "known_limit": "Our DFT code often warns that a k-mesh, which is shifted off Γ, lacks the crystal's symmetry. For 107 bulk crystals with that warning, the HSE06 gaps were within 0.1 eV of VASP's. Its effect on the slabs is untested.", "warnings": ["Nothing tests how far the two crystals would react in time, or whether this interface could be grown. Other faces, endings or oxygen contents can give very different values."], "caution": "Some of these results are doubtful; see the notes after them.", "substrate": {"formula": "PtO2", "space_group": "Pnnm", "lattice_lengths_A": [4.501, 4.525, 3.154], "face": "(010)", "cells_in_the_ending": 1, "outer_planes_before_relaxing": "O, Pt at 1.1 Å, O₂ at 2.2 Å (the cut goes through a plane of O₂, and leaves it partly filled, with O)", "on_the_relaxed_bare_face": "each element's outermost atom lies at a depth of 0.0 Å for O and 1.1 Å for Pt", "hse06_gap_eV": 2.11, "r2scan_rvv10_gap_without_spin_orbit_coupling_eV": 0.87, "spin_orbit_coupling_included": true, "bare_ionisation_energy_eV": 8.48, "bare_electron_affinity_eV": 6.37}, "film": {"formula": "TaRuSb", "space_group": "F-43m", "lattice_lengths_A": [6.141, 6.141, 6.141], "face": "(110)", "cells_in_the_ending": 1, "outer_planes_before_relaxing": "TaRuSb, TaRuSb at 2.2 Å", "on_the_relaxed_bare_face": "each element's outermost atom lies at a depth of 0.0 Å for Sb, 0.3 Å for Ru and 0.4 Å for Ta", "note": "The lattice lengths are the unstrained crystal's, and the bare levels the strained film's.", "hse06_gap_eV": 1.25, "r2scan_rvv10_gap_without_spin_orbit_coupling_eV": 0.86, "spin_orbit_coupling_included": true, "bare_ionisation_energy_eV": 4.87, "bare_electron_affinity_eV": 3.62}, "fit": "1 cell of TaRuSb(110) on 2 of PtO₂(010), with [1-10] along [100], in 28.4 Å² and 93 atoms; the film is strained by +3.7% and +2.7% in the plane and −3.2% along its normal", "values": {"valence_offset_eV": 0.93, "conduction_offset_eV": 0.06, "work_of_separation_J_per_m2": 3.79, "shortest_distance_across_A": 1.93, "interface_dipole_eV": -2.68, "alignment": "between types I and II, as the two conduction edges are nearly level"}, "standard_errors": {}, "definitions": {"valence_offset_eV": "The film's valence edge less the substrate's.", "conduction_offset_eV": "The film's conduction edge less the substrate's.", "work_of_separation_J_per_m2": "The energy to part the interface into two relaxed slabs, with the film still strained.", "shortest_distance_across_A": "The shortest distance between an atom of the substrate and one of the film.", "interface_dipole_eV": "How far joining raises the film's levels against the substrate's, from where a common vacuum level puts them."}, "search": ["the learned potential PET-MAD, with D3's dispersion, relaxed 32 placings, and has a work of separation of 3.81 J/m² for this one", "PtO₂ ends, before relaxing and in one cell of its face, in O, Pt at 1.1 Å, O₂ at 2.2 Å (the cut goes through a plane of O₂, and leaves it partly filled, with O)", "TaRuSb ends, before relaxing and in one cell of its face, in TaRuSb, TaRuSb at 2.2 Å"], "other_endings": [], "bonding": "shortest distance across 1.93 Å (Ta–O, the film's atom first); contacts within 1.17 times their covalent radii and 0.7 Å of both atoms' shortest: Ta–O 7.0 per nm² at 1.93–2.22 Å, Ru–O 3.5 per nm² at 1.97 Å, Sb–Pt 3.5 per nm² at 2.68 Å", "structure": {"cell_A": [[0.0, 4.501, 0.0], [-6.309, 0.0, 0.0], [0.0, 0.0, 60.48]], "symbols": "O Pt O O Pt O O Pt O O Pt O O Pt O O Pt O O Pt O O Pt O O Pt O O Pt O O Pt O O Pt O O Pt O O Pt O O Pt O O Pt O O Pt O O Pt O O Pt O O Pt O Ta Ru Sb Ta Ru Sb Ta Ru Sb Ta Ru Sb Ta Ru Sb Ta Ru Sb Ta Ru Sb Ta Ru Sb Ta Ru Sb Ta Ru Sb Ta Ru Sb", "substrate_atoms": 60, "positions_from_the_learned_potential_A": [[-3.16, 2.66, 7.83], [-1.58, 2.21, 8.92], [-3.16, 1.61, 10.0], [-1.58, 3.91, 9.97], [-3.16, 0.0, 11.13], [-1.58, 0.63, 12.22], [-3.15, 2.89, 12.3], [-1.58, 2.25, 13.38], [-3.15, 1.62, 14.46], [-1.58, 3.87, 14.56], [-3.15, 0.0, 15.64], [-1.58, 0.63, 16.73], [-3.15, 2.88, 16.82], [-1.58, 2.25, 17.9], [-3.15, 1.62, 18.99], [-1.58, 3.87, 19.08], [-3.15, 0.0, 20.17], [-1.58, 0.63, 21.25], [-3.15, 2.88, 21.34], [-1.58, 2.25, 22.43], [-3.15, 1.62, 23.51], [-1.58, 3.87, 23.61], [-3.16, 0.03, 24.68], [-1.58, 0.86, 25.55], [-3.16, 3.23, 26.22], [-1.57, 2.22, 26.96], [-3.17, 1.2, 27.69], [-1.54, 3.35, 28.61], [-3.1, 4.36, 29.34], [-1.58, 1.02, 29.75], [-0.0, 2.66, 7.83], [-4.73, 2.21, 8.92], [-0.0, 1.61, 10.0], [-4.73, 3.91, 9.97], [-0.0, 0.0, 11.13], [-4.73, 0.63, 12.22], [-0.0, 2.89, 12.3], [-4.73, 2.25, 13.38], [0.0, 1.62, 14.46], [-4.73, 3.87, 14.56], [0.0, 0.0, 15.64], [-4.73, 0.63, 16.73], [0.0, 2.88, 16.82], [-4.73, 2.25, 17.9], [0.0, 1.62, 18.99], [-4.73, 3.87, 19.08], [0.0, 0.0, 20.17], [-4.73, 0.63, 21.25], [0.0, 2.88, 21.34], [-4.73, 2.25, 22.43], [0.0, 1.62, 23.51], [-4.73, 3.87, 23.61], [-6.31, 0.03, 24.68], [-4.73, 1.0, 25.46], [-6.3, 3.24, 26.22], [-4.73, 2.2, 26.99], [-6.3, 1.23, 27.69], [-4.74, 3.2, 28.89], [-6.3, 4.39, 29.37], [-4.64, 0.9, 30.27], [-5.7, 3.19, 52.35], [-0.87, 0.94, 52.35], [-2.54, 3.19, 52.65], [-2.48, 0.94, 50.47], [-4.14, 3.19, 50.41], [-5.57, 0.94, 50.34], [-5.68, 3.19, 48.27], [-0.94, 0.93, 48.29], [-2.45, 3.19, 48.32], [-2.51, 0.94, 46.21], [-4.09, 3.19, 46.21], [-5.6, 0.93, 46.21], [-5.67, 3.19, 44.11], [-0.94, 0.94, 44.11], [-2.44, 3.19, 44.1], [-2.51, 0.94, 42.01], [-4.09, 3.19, 42.0], [-5.6, 0.93, 42.0], [-5.67, 3.19, 39.9], [-0.94, 0.94, 39.9], [-2.44, 3.19, 39.9], [-2.51, 0.94, 37.8], [-4.09, 3.19, 37.8], [-5.6, 0.93, 37.8], [-5.66, 3.17, 35.7], [-0.95, 0.95, 35.74], [-2.45, 3.2, 35.7], [-2.52, 0.98, 33.66], [-4.07, 3.14, 33.57], [-5.61, 0.89, 33.62], [-5.22, 2.56, 31.01], [-0.95, 1.12, 31.62], [-2.28, 3.28, 31.7]], "relaxed_positions_A": [[-3.16, 2.66, 7.83], [-1.58, 2.21, 8.92], [-3.16, 1.61, 10.0], [-1.58, 3.91, 9.97], [-3.16, 0.0, 11.13], [-1.58, 0.63, 12.22], [-3.15, 2.89, 12.3], [-1.58, 2.25, 13.38], [-3.15, 1.62, 14.46], [-1.58, 3.87, 14.56], [-3.15, 0.0, 15.64], [-1.58, 0.63, 16.73], [-3.15, 2.88, 16.82], [-1.58, 2.25, 17.9], [-3.15, 1.62, 18.99], [-1.58, 3.87, 19.08], [-3.15, 0.0, 20.17], [-1.58, 0.63, 21.25], [-3.15, 2.88, 21.34], [-1.58, 2.25, 22.43], [-3.15, 1.62, 23.51], [-1.58, 3.87, 23.61], [-3.15, 0.02, 24.69], [-1.58, 0.96, 25.46], [-3.15, 3.25, 26.26], [-1.56, 2.21, 26.96], [-3.16, 1.17, 27.66], [-1.51, 3.38, 28.58], [-3.07, 4.36, 29.33], [-1.55, 1.04, 29.7], [-0.0, 2.66, 7.83], [-4.73, 2.21, 8.92], [-0.0, 1.61, 10.0], [-4.73, 3.91, 9.97], [-0.0, 0.0, 11.13], [-4.73, 0.63, 12.22], [-0.0, 2.89, 12.3], [-4.73, 2.25, 13.38], [0.0, 1.62, 14.46], [-4.73, 3.87, 14.56], [0.0, 0.0, 15.64], [-4.73, 0.63, 16.73], [0.0, 2.88, 16.82], [-4.73, 2.25, 17.9], [0.0, 1.62, 18.99], [-4.73, 3.87, 19.08], [0.0, 0.0, 20.17], [-4.73, 0.63, 21.25], [0.0, 2.88, 21.34], [-4.73, 2.25, 22.43], [0.0, 1.62, 23.51], [-4.73, 3.87, 23.61], [-6.31, 0.02, 24.69], [-4.73, 1.03, 25.42], [-6.3, 3.25, 26.25], [-4.72, 2.19, 26.98], [-6.29, 1.21, 27.65], [-4.71, 3.17, 28.91], [-6.26, 4.38, 29.34], [-4.65, 0.86, 30.28], [-5.76, 3.21, 52.36], [-0.94, 0.96, 52.36], [-2.6, 3.21, 52.66], [-2.54, 0.96, 50.48], [-4.21, 3.21, 50.41], [-5.64, 0.96, 50.34], [-5.74, 3.21, 48.28], [-1.0, 0.96, 48.29], [-2.51, 3.21, 48.33], [-2.58, 0.96, 46.22], [-4.16, 3.21, 46.21], [-5.66, 0.96, 46.21], [-5.73, 3.21, 44.12], [-1.0, 0.96, 44.11], [-2.51, 3.21, 44.11], [-2.58, 0.96, 42.01], [-4.16, 3.21, 42.01], [-5.66, 0.96, 42.01], [-5.73, 3.21, 39.91], [-1.0, 0.96, 39.91], [-2.51, 3.21, 39.91], [-2.58, 0.96, 37.81], [-4.16, 3.21, 37.81], [-5.66, 0.96, 37.8], [-5.71, 3.19, 35.68], [-1.01, 0.97, 35.72], [-2.52, 3.22, 35.71], [-2.54, 1.0, 33.61], [-4.12, 3.15, 33.55], [-5.65, 0.92, 33.62], [-5.24, 2.56, 30.98], [-0.95, 1.17, 31.57], [-2.32, 3.32, 31.69]], "largest_force_eV_per_A": 0.055}, "notes_on_the_results": {"warnings": ["The slab of PtO₂ carries a field, by which its levels are put 0.16 eV lower at the interface than in its middle. The values are less sure for that.", "Alone, the slab of PtO₂ has states deep in its gap, as a face that isn't fully reconstructed does. Its bare levels, the dipole and the work may therefore be far from a real surface's, and so may the line-up where the crystals hardly bond.", "The joined cell has next to no gap in r²SCAN, so the offsets depend on how the states there are filled."]}, "run_times": ["structure search with the learned potential PET-MAD and D3 (93 atoms): 155 s on 16 vCPUs (AMD EPYC).", "r²SCAN+rVV10 potentials and edges of a bulk crystal in our DFT code, 2 runs (3 to 6 atoms): 5 s each on 16 vCPUs (AMD EPYC).", "HSE06 band edges of a bulk crystal in our DFT code, 2 runs (3 to 6 atoms): 6 to 8 s each on 16 vCPUs (AMD EPYC).", "r²SCAN+rVV10 relaxation of a slab in our DFT code, 3 runs (33 to 93 atoms): 71 to 350 s each on 16 vCPUs (Intel Xeon).", "r²SCAN+rVV10 single point of a slab in our DFT code, 3 runs (33 to 93 atoms): 43 to 261 s each on 16 vCPUs (Intel Xeon)."]}